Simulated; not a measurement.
{"title": "Ordered monolayers of R–SH (R = pentafluorophenyl) on bare Ta(110)", "method": "Plane-wave PAW DFT in VASP 6.6.1, at 0 K with no vibrations. rev-vdW-DF2 relaxed the structures, and r²SCAN+rVV10, optB88-vdW and BEEF-vdW are single points on those. The three vdW-DFs use VASP's recommended PAW datasets at 500 eV, and r²SCAN+rVV10 harder ones at 600 eV. The single points have real-space projectors, a dipole correction and on a metal a finer mesh of k-points than the relaxations. Smearing is Gaussian, of 0.15 eV on a metal and otherwise 0.03, and energies are extrapolated to none. At each density, rigid molecules with extended chains were packed from random starts, the learned potential PET-MAD-S with D3 relaxed and varied the best of those, and DFT relaxed the lowest few. The free molecule is the lowest of up to four conformers, with its chain extended. A further search started with a ring lying flat on the face, and kept only layers whose every molecule is bound to it.", "known_errors": "This kind of calculation missed our marks against measured monolayers, each of which was compared at its measured density, or else at the one with the lowest energy per molecule. For 33 layers the change of work function was off by 0.5 to 0.6 eV (69 to 87%, by the functional), mostly too negative, which is about as poor as guessing one value. Only 8 of those were measured from a clean face, and there rev-vdW-DF2 was off by 0.4 eV (56%). The tilts of 22 were off by 23° (109%), mostly too large. The thicknesses of 13 were off by 18%, and the densities of 18 by 19%, both mostly too small. The energies are unchecked. A second, harder search of 55 random layers found a packing over 0.1 eV lower for 3 of them, by up to 0.3 eV (16%). It moved their changes of work function, which depend strongly on the packing, by about 0.14 eV (12%) on average, and by up to 1.6 eV. Finer k-points moved 16 layers' energies by at most 0.02 eV (0.3% on average). The layer is a perfect crystal with at most three molecules in its cell, on a flat face. So small a cell can space the heads unevenly, which overstates a layer's crowding. A real layer has disordered chains, domains and pinholes, and may rebuild the face, as thiolates do on Cu, Ag and Au by binding adatoms. The search started from the stated form of the head, with acidic protons free to move, so another form may be lower. No barrier to forming the layer, or to its falling apart, was calculated. The energies leave out the entropy that a gas loses on binding, and any solvent, so they don't by themselves say which density forms. ", "face": {"name": "bare Ta(110)", "made": "The slab was cut from the bulk crystal, with 4 atomic layers. The lowest 2 are held at the bulk's places. It keeps the lattice constants of r²SCAN+rVV10, and was relaxed again in each layer's own cell."}, "molecule": {"formula": "C₆HF₅S", "smiles": "Sc1c(F)c(F)c(F)c(F)c1F", "R": "pentafluorophenyl"}, "equation": "R–SH → RS* + ½ H₂", "notation": "* marks what is on the face, and a negative energy is downhill from the clean face and the gas. A tilt is from the face's normal, and the thickness runs from the clean face's highest atom to each molecule's highest, both other than H, and is averaged over the cell's molecules. The change of work function is that of the vacuum level over the face, against that under the slab.", "layers": [{"molecules_per_nm²": 4.35, "area_per_molecule_Å²": 23.0, "molecules_in_the_cell": 2, "k_points": "4×9", "energy_of_the_equation_per_molecule_eV": {"rev-vdW-DF2": -2.93, "r²SCAN+rVV10": -3.35, "optB88-vdW": -3.07, "BEEF-vdW": -2.62}, "energy_per_area_in_rev-vdW-DF2_eV_per_nm²": -12.7, "change_of_work_function_eV": {"rev-vdW-DF2": -0.23, "r²SCAN+rVV10": -0.44, "optB88-vdW": -0.16, "BEEF-vdW": -0.09}, "work_function_of_the_clean_slab_eV": {"rev-vdW-DF2": 4.99, "r²SCAN+rVV10": 5.0, "optB88-vdW": 5.0, "BEEF-vdW": 5.01}, "tilt_of_each_tail_degrees": [1, 1], "thickness_Å": 7.6, "each_molecule's_bonds_to_the_face_Å": ["S–Ta 2.44, S–Ta 2.44, S–Ta 2.77, S–Ta 2.79", "S–Ta 2.44, S–Ta 2.44, S–Ta 2.78, S–Ta 2.79"], "packings_relaxed_with_the_potential": 78, "DFT's_other_packings_above_it_eV_per_molecule": [0.02, 0.1]}, {"molecules_per_nm²": 3.72, "area_per_molecule_Å²": 26.8, "molecules_in_the_cell": 2, "k_points": "4×8", "energy_of_the_equation_per_molecule_eV": {"rev-vdW-DF2": -2.95, "r²SCAN+rVV10": -3.35, "optB88-vdW": -3.05, "BEEF-vdW": -2.71}, "energy_per_area_in_rev-vdW-DF2_eV_per_nm²": -11.0, "change_of_work_function_eV": {"rev-vdW-DF2": -0.3, "r²SCAN+rVV10": -0.52, "optB88-vdW": -0.24, "BEEF-vdW": -0.17}, "work_function_of_the_clean_slab_eV": {"rev-vdW-DF2": 5.0, "r²SCAN+rVV10": 5.01, "optB88-vdW": 4.99, "BEEF-vdW": 5.01}, "tilt_of_each_tail_degrees": [7, 14], "thickness_Å": 7.5, "each_molecule's_bonds_to_the_face_Å": ["S–Ta 2.43, S–Ta 2.44, S–Ta 2.75, S–Ta 2.79", "S–Ta 2.43, S–Ta 2.44, S–Ta 2.78, S–Ta 2.78"], "packings_relaxed_with_the_potential": 70, "DFT's_other_packings_above_it_eV_per_molecule": [0.02, 0.11], "doubts": ["Some of these results are doubtful; see the notes after them."], "notes_on_the_results": {"doubts": ["Another packing fell 2.57 eV a molecule lower in rev-vdW-DF2, as its C–F bond parted, so this layer may not last."]}}, {"molecules_per_nm²": 3.26, "area_per_molecule_Å²": 30.7, "molecules_in_the_cell": 2, "k_points": "6×6", "energy_of_the_equation_per_molecule_eV": {"rev-vdW-DF2": -3.38, "r²SCAN+rVV10": -3.86, "optB88-vdW": -3.28, "BEEF-vdW": -2.62}, "energy_per_area_in_rev-vdW-DF2_eV_per_nm²": -11.0, "change_of_work_function_eV": {"rev-vdW-DF2": 0.48, "r²SCAN+rVV10": 0.3, "optB88-vdW": 0.56, "BEEF-vdW": 0.63}, "work_function_of_the_clean_slab_eV": {"rev-vdW-DF2": 5.01, "r²SCAN+rVV10": 5.02, "optB88-vdW": 4.99, "BEEF-vdW": 5.01}, "tilt_of_each_tail_degrees": [95, 8], "thickness_Å": 5.7, "each_molecule's_bonds_to_the_face_Å": ["C–Ta 2.18, C–Ta 2.22, F–Ta 2.24, C–Ta 2.27, C–Ta 2.30, C–Ta 2.34, C–Ta 2.41, C–Ta 2.44, S–Ta 2.47, C–Ta 2.49, S–Ta 2.49, C–Ta 2.51, C–Ta 2.52, S–Ta 2.64, C–Ta 2.73", "S–Ta 2.44, S–Ta 2.46, S–Ta 2.70, S–Ta 2.82"], "packings_relaxed_with_the_potential": 79, "doubts": ["Some of these results are doubtful; see the notes after them."], "notes_on_the_results": {"doubts": ["A ring has leant over, and binds the metal through its own carbons, so its values are unlike an upright layer's, which in BEEF-vdW is often the lower."]}}], "between_the_densities": {"molecules_per_nm²_with_the_lowest_energy_per_molecule": {"rev-vdW-DF2": 3.26, "r²SCAN+rVV10": 3.26, "optB88-vdW": 3.26, "BEEF-vdW": 3.72}, "one_density_is_within_0.05_eV_of_the_lowest_in_every_method": false, "energy_of_each_added_molecule_eV": {"from 3.26 to 3.72 per nm²": {"rev-vdW-DF2": 0.0, "r²SCAN+rVV10": 0.2, "optB88-vdW": -1.4, "BEEF-vdW": -3.3}, "from 3.72 to 4.35 per nm²": {"rev-vdW-DF2": -2.8, "r²SCAN+rVV10": -3.3, "optB88-vdW": -3.2, "BEEF-vdW": -2.1}}, "note": "An added molecule's energy is a small difference between two layers, which magnifies their errors several times."}, "structure_of_one_layer": {"molecules_per_nm²": 3.26, "cell_Å": [[-0.0, 8.068, 0.0], [-7.606, -2.689, 0.0], [0.0, 0.0, 30.0]], "atoms_Å": ["Ta -4.75 1.34 1.00 held", "Ta -3.80 2.69 3.33 held", "Ta -2.86 4.05 5.64", "Ta -1.83 5.31 7.87", "Ta -5.70 4.03 1.00 held", "Ta -4.75 5.38 3.33 held", "Ta -3.80 -1.33 5.60", "Ta -2.80 -0.06 7.96", "Ta -1.90 1.34 1.00 held", "Ta -0.95 2.69 3.33 held", "Ta 0.01 4.02 5.58", "Ta -6.73 2.60 7.89", "Ta -2.85 4.03 1.00 held", "Ta -1.90 5.38 3.33 held", "Ta -0.92 6.73 5.65", "Ta -0.00 0.08 8.08", "Ta -3.80 -1.34 1.00 held", "Ta -2.85 0.00 3.33 held", "Ta -1.90 1.37 5.65", "Ta -0.94 2.69 7.90", "Ta -6.66 -1.34 1.00 held", "Ta -5.70 0.00 3.33 held", "Ta -4.75 1.34 5.67", "Ta -3.80 2.76 8.18", "Ta 0.00 4.03 1.00 held", "Ta -6.66 2.69 3.33 held", "Ta -5.71 4.03 5.68", "Ta -4.71 5.55 7.96", "Ta -0.95 6.72 1.00 held", "Ta 0.00 0.00 3.33 held", "Ta -6.66 -1.36 5.67", "Ta -5.70 0.06 8.05", "S -3.17 -1.92 9.79", "C -2.84 -0.18 10.14", "C -3.79 0.86 9.83", "F -5.19 0.45 10.21", "C -3.43 2.18 10.29", "F -3.74 2.47 11.61", "C -2.08 2.57 9.86", "F -1.69 3.68 10.65", "C -0.90 1.49 9.92", "F 0.00 1.81 10.95", "C -1.43 0.12 10.06", "F -0.72 -0.68 10.96", "S -5.82 4.12 9.60", "C -5.90 4.07 11.40", "C -5.55 5.12 12.26", "F -5.09 6.30 11.80", "C -5.69 5.00 13.64", "F -5.33 6.02 14.44", "C -6.23 3.84 14.19", "F -6.38 3.73 15.52", "C -6.64 2.81 13.35", "F -7.20 1.69 13.87", "C -6.49 2.94 11.98", "F -6.96 1.96 11.19"]}, "run_times": ["rev-vdW-DF2 relaxation of a molecule in VASP, with the learned potential PET-MAD-S choosing the steps (13 atoms): 239 s on 32 vCPUs (AMD EPYC).", "single points of a molecule in VASP, in rev-vdW-DF2, optB88-vdW, BEEF-vdW (13 atoms): 351 s on 32 vCPUs (AMD EPYC).", "single points of a molecule in VASP, in r²SCAN+rVV10 (13 atoms): 213 s on 32 vCPUs (AMD EPYC).", "rev-vdW-DF2 relaxation of a molecule in VASP, with the learned potential PET-MAD-S choosing the steps (2 atoms): 160 s on 8 vCPUs (AMD EPYC).", "single points of a molecule in VASP, in rev-vdW-DF2, optB88-vdW, BEEF-vdW (2 atoms): 206 s on 8 vCPUs (AMD EPYC).", "single points of a molecule in VASP, in r²SCAN+rVV10 (2 atoms): 183 s on 8 vCPUs (AMD EPYC).", "search over packings with the learned potential PET-MAD-S and D3, 6 runs (48 to 56 atoms): 119 to 605 s each on 32 vCPUs (AMD EPYC, Intel Xeon).", "rev-vdW-DF2 relaxation in VASP, with the learned potential PET-MAD-S choosing the steps, 15 runs (24 to 48 atoms): 506 to 2,746 s each on 16 vCPUs (AMD EPYC, Intel Xeon).", "single points in VASP, in rev-vdW-DF2, optB88-vdW, BEEF-vdW, 10 runs (24 to 48 atoms): 1,876 to 3,918 s each on 16 vCPUs (AMD EPYC, Intel Xeon).", "single points in VASP, in r²SCAN+rVV10, 6 runs (24 to 56 atoms): 2,827 to 9,325 s each on 32 vCPUs (AMD EPYC).", "single points in VASP, in rev-vdW-DF2, with spin (48 atoms): 1,352 s on 16 vCPUs (AMD EPYC).", "rev-vdW-DF2 relaxation in VASP, with the learned potential PET-MAD-S choosing the steps, 8 runs (52 to 56 atoms): 1,011 to 6,116 s each on 32 vCPUs (AMD EPYC, Intel Xeon).", "single points in VASP, in rev-vdW-DF2, optB88-vdW, BEEF-vdW, 4 runs (52 to 56 atoms): 2,065 to 3,297 s each on 32 vCPUs (AMD EPYC).", "single points in VASP, in rev-vdW-DF2, with spin, 2 runs (52 to 56 atoms): 816 to 899 s each on 32 vCPUs (AMD EPYC)."]}